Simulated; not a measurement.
{"formula": "Y3Pt2Sn4", "space_group": "C2/m", "property": "orbital make-up of the electronic states", "method": {"name": "r²SCAN, with Löwdin's projections of the states", "program": "our DFT code", "known_error": "In our tests on 61 crystals, our DFT code and VASP agreed within 0.05 eV on a centre and 1 point on a share nine times in ten, but another choice of orbitals often changes a share by 10 to 60% of itself, and typically moves a centre by 0.1 eV, or by 0.3 for an early metal's d and 0.7 for a metal's p."}, "notes": ["Our DFT code projects the states on free atoms' orbitals, made orthogonal by Löwdin's method, and our own script averages over energy, so counts and shares are approximate.", "A shell's centre is the mean energy of the middle 80% of its filled states, over all its element's atoms, and its marks are the means around their 10% and 90% points. Its count includes its share of the bonds, so a formally empty shell has one too.", "Energies are from the Fermi level, and states are counted down to −12 eV, or −17 for Y 4d, Sn 5s and Sn 5p. A shell may have gaps between its marks, so its centre is a mean and needn't be a level. Weight in a distant band can pull a mark far out, and the centre too.", "Densities of states are of both spins, and are converged to about 5%, except beside narrow peaks and in dips. Those at the Fermi level are averaged over about 0.1 eV, so beside a steep edge they take in its tail.", "The rest of the states lies in shells that aren't named, such as most elements' outer s, or in no orbital, as between the atoms. Most metals' empty p shells aren't projected on, so their neighbours' counts and shares take in part of that weight.", "The d shell of Y is wide enough to take in part of the neighbours' states, so its weight in the filled states and at the Fermi level can be too high.", "These states are calculated without spin–orbit coupling, which would split Pt 5d and Sn 5p."], "caution": "The crystal's structure or ground state is in some doubt; see the notes after the results.", "structure": {"cell": {"a": 11.276, "b": 4.589, "c": 8.905, "beta": 106.8}, "sites": [["Y", "2a", 0, 0, 0], ["Y", "4i", 0.3228, 0, 0.3559], ["Pt", "4i", 0.3789, 0, 0.6987], ["Sn", "4i", 0.0324, 0, 0.3595], ["Sn", "4i", 0.2942, 0, 0.9419]], "relaxed_in": "r²SCAN", "starting_structure": "a guess, made by putting other elements into a known structure and scaling its cell"}, "values": {"filled_shells": {"Y 4d": {"electrons_per_atom": 2.0, "centre_eV": -2.41, "lower_mark_eV": -6.8, "upper_mark_eV": -0.3}, "Pt 5d": {"electrons_per_atom": 9.1, "centre_eV": -3.47, "lower_mark_eV": -4.6, "upper_mark_eV": -2.0}, "Sn 5s": {"electrons_per_atom": 1.3, "centre_eV": -7.96, "lower_mark_eV": -9.9, "upper_mark_eV": -3.0}, "Sn 5p": {"electrons_per_atom": 2.9, "centre_eV": -3.01, "lower_mark_eV": -6.3, "upper_mark_eV": -0.6}}, "states_at_the_fermi_level_per_eV_per_atom": 0.42, "mean_states_per_eV_per_atom_in_ranges_from_the_fermi_level": {"−1.5 to 0 eV": 0.53, "−0.3 to 0 eV": 0.51, "0 to 0.3 eV": 0.38, "0 to 1.5 eV": 0.41}, "shares_at_the_fermi_level_percent": {"Y 4d": 44, "Sn 5p": 36, "Pt 5d": 10, "Sn 5s": 2, "the rest": 8}, "states_at_the_fermi_level_per_eV_per_atom_of_its_element": {"Y 4d": 0.55, "Pt 5d": 0.19, "Sn 5s": 0.02, "Sn 5p": 0.34}}, "ground_state": {"method": "r²SCAN", "program": "our DFT code", "energy_above_hull_meV_per_atom": 153, "magnetic_order": "none"}, "notes_on_the_results": {"notes": ["Within 1.5 eV of the Fermi level the density of states, per eV and atom and averaged over about 0.1 eV, is highest (0.67) at the lower end of that range. Within 1.5 eV of the Fermi level it is lowest (0.29) at +1.45 eV.", "The remaining notes are on the crystal's structure and ground state.", "Started from a learned potential's guess instead, DFT relaxes the crystal into another form, with space group C2/m and 23.73 Å³ per atom, which is 38 meV per atom lower, and which the energy above the hull doesn't count."]}, "run_times": {"this_property": ["Our DFT code, r²SCAN single point with density of states (9 atoms, 324 k-points, 2,048-point k-mesh for the density of states): 42 s on 16 vCPUs (AMD EPYC)."]}}